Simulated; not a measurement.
{"material": "amorphous Si₉₅Sc₅ oxide", "family": "silicate, aluminate and oxynitride glasses", "design": {"Al": 0, "Mg": 0, "Sr": 0, "La": 0, "Y": 0, "Sc": 5, "Ta": 0, "Ti": 0, "nitrogen": 0}, "nominal_atomic_percent": {"Si": 31.93, "Sc": 1.68, "O": 66.39}, "method": "One small cell of this glass, which a learned potential quenched from the melt. r²SCAN in the DFT code relaxed the atoms without spin, in a cell whose volume the potential had set, and HSE06 was run on the result. A gap lies between a cell's highest filled and lowest empty levels at Γ, so tail and defect states count. The formation energy is from the elements' crystals and O₂ and N₂ molecules, with no correction. The quench is many orders of magnitude faster than any real melt's, and the glass has no hydrogen or pores, so a deposited film may be denser or lighter. This composition may crystallise or unmix when it is really melted.", "check_against_measurements": "None of these values has been checked against measurements.", "atoms_in_the_cell": {"O": 53, "Sc": 2, "Si": 25}, "shows_crystalline_order": false, "formation_energy_ev_per_atom": -2.96, "r2scan_gap_ev": 4.961, "hse06_gap_ev": 6.299, "relaxation": {"converged": true, "steps": 8, "energy_change_ev": -0.069, "largest_force_left_ev_per_angstrom": 0.048}, "structure_from_the_learned_potential": {"cubic_cell_side_angstrom": 10.696, "positions_angstrom": {"O": [[8.395, 10.302, 3.496], [5.631, 3.786, 6.008], [8.058, 2.256, 6.968], [9.924, 0.553, 9.49], [4.111, 9.674, 6.699], [4.487, 2.512, 4.178], [10.652, 2.431, 1.368], [3.458, 10.651, 4.403], [3.956, 4.869, 10.599], [6.759, 3.73, 3.592], [3.515, 1.525, 6.497], [6.176, 3.385, 8.458], [2.118, 0.689, 0.789], [4.049, 8.042, 4.467], [0.082, 9.223, 10.629], [0.375, 8.886, 7.852], [5.147, 8.869, 9.059], [9.882, 4.072, 5.93], [7.463, 1.475, 9.496], [6.724, 7.625, 0.012], [3.557, 0.422, 8.907], [0.197, 0.142, 3.017], [10.597, 2.01, 7.341], [5.809, 7.235, 2.628], [10.649, 6.886, 6.129], [7.259, 7.846, 7.861], [6.884, 1.46, 2.301], [3.794, 4.393, 7.945], [1.879, 8.717, 5.65], [1.939, 2.105, 4.369], [4.283, 8.2, 0.666], [4.76, 5.386, 4.169], [6.411, 9.61, 1.744], [9.998, 5.341, 8.235], [7.762, 9.618, 9.448], [10.145, 9.518, 5.358], [10.289, 5.002, 0.28], [1.483, 1.9, 9.355], [9.735, 3.018, 9.687], [8.233, 5.945, 6.357], [2.956, 3.458, 1.915], [5.63, 3.556, 1.308], [9.606, 1.47, 4.973], [5.834, 0.87, 7.533], [3.525, 6.778, 9.06], [8.265, 3.539, 1.305], [6.33, 7.253, 5.297], [3.938, 2.278, 10.506], [5.837, 5.859, 7.512], [8.596, 0.153, 0.91], [0.634, 7.007, 9.691], [1.661, 4.737, 9.273], [2.426, 8.961, 9.573]], "Sc": [[0.118, 0.089, 0.991], [1.668, 2.108, 2.447]], "Si": [[2.786, 1.252, 10.075], [6.911, 6.756, 6.728], [5.224, 6.965, 4.132], [9.714, 3.498, 0.566], [3.344, 1.549, 4.879], [5.335, 4.344, 7.474], [4.264, 0.429, 7.455], [9.824, 0.01, 4.251], [7.522, 0.0, 2.192], [3.831, 8.198, 9.778], [9.506, 2.494, 6.239], [0.387, 8.492, 6.256], [6.884, 1.991, 8.061], [5.364, 3.872, 4.433], [6.925, 3.072, 2.108], [9.763, 5.569, 6.644], [0.854, 8.555, 9.402], [8.386, 0.267, 9.966], [10.646, 1.921, 8.926], [4.102, 3.542, 0.809], [0.248, 5.482, 9.548], [3.369, 9.268, 5.296], [3.21, 5.206, 9.224], [5.803, 8.149, 1.289], [6.705, 8.433, 9.26]]}}, "structure_relaxed_by_dft": {"cubic_cell_side_angstrom": 10.696, "positions_angstrom": {"O": [[8.433, 10.267, 3.477], [5.601, 3.78, 6.021], [8.034, 2.278, 6.937], [9.907, 0.547, 9.465], [4.124, 9.699, 6.675], [4.45, 2.539, 4.17], [10.655, 2.457, 1.334], [3.424, 10.668, 4.403], [4.007, 4.891, 10.666], [6.742, 3.734, 3.597], [3.524, 1.551, 6.488], [6.176, 3.402, 8.458], [2.116, 0.709, 0.754], [4.089, 8.064, 4.462], [0.097, 9.241, 10.625], [0.408, 8.89, 7.838], [5.143, 8.828, 9.071], [9.872, 4.074, 5.89], [7.458, 1.491, 9.48], [6.73, 7.621, 0.022], [3.526, 0.421, 8.877], [0.213, 0.17, 3.004], [10.569, 2.009, 7.315], [5.835, 7.232, 2.643], [10.632, 6.892, 6.124], [7.276, 7.829, 7.881], [6.91, 1.441, 2.37], [3.784, 4.384, 8.003], [1.903, 8.701, 5.642], [1.905, 2.106, 4.375], [4.297, 8.198, 0.699], [4.763, 5.396, 4.173], [6.435, 9.6, 1.755], [10.09, 5.294, 8.204], [7.734, 9.634, 9.448], [10.183, 9.536, 5.351], [10.234, 5.022, 0.27], [1.45, 1.898, 9.316], [9.704, 3.018, 9.669], [8.229, 5.904, 6.425], [2.981, 3.385, 1.907], [5.639, 3.453, 1.292], [9.592, 1.473, 4.953], [5.824, 0.884, 7.543], [3.512, 6.765, 9.108], [8.265, 3.517, 1.324], [6.357, 7.233, 5.308], [3.91, 2.328, 10.401], [5.8, 5.872, 7.519], [8.596, 0.183, 0.895], [0.628, 7.014, 9.67], [1.681, 4.731, 9.408], [2.433, 8.951, 9.607]], "Sc": [[0.138, 0.116, 0.98], [1.642, 2.127, 2.453]], "Si": [[2.761, 1.272, 10.036], [6.91, 6.739, 6.746], [5.245, 6.966, 4.144], [9.697, 3.504, 0.546], [3.316, 1.567, 4.877], [5.309, 4.35, 7.488], [4.257, 0.446, 7.437], [9.847, 0.011, 4.234], [7.55, 10.684, 2.193], [3.831, 8.183, 9.814], [9.49, 2.501, 6.213], [0.409, 8.49, 6.242], [6.876, 2.011, 8.05], [5.344, 3.875, 4.437], [6.932, 3.046, 2.13], [9.779, 5.557, 6.637], [0.861, 8.563, 9.394], [8.374, 0.277, 9.954], [10.613, 1.924, 8.901], [4.115, 3.509, 0.793], [0.257, 5.483, 9.565], [3.379, 9.278, 5.28], [3.225, 5.193, 9.295], [5.82, 8.139, 1.304], [6.704, 8.417, 9.271]]}}, "run_times": ["a learned potential's quench at 7 K/ps in LAMMPS, 4 melts to a run, 4 runs (399 to 401 atoms): 3,513 to 3,646 s each on 4 vCPUs (AMD EPYC).", "a learned potential's quench of 6 small cells in LAMMPS (80 atoms): 211 s on 4 vCPUs (AMD EPYC).", "r²SCAN relaxation, 6 runs (80 atoms): 40 to 114 s each on 16 vCPUs (AMD EPYC, Intel Xeon).", "r²SCAN single point, 6 runs (80 atoms): 6 to 16 s each on 16 vCPUs (Intel Xeon).", "HSE06 single point, 6 runs (80 atoms): 14 to 35 s each on 16 vCPUs (Intel Xeon)."]}